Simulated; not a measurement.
{"formula": "PdPtSi", "space_group": "Pnma", "property": "orbital make-up of the electronic states", "method": {"name": "r²SCAN, with Löwdin's projections of the states", "program": "our DFT code", "known_error": "In our tests on 61 crystals, our DFT code and VASP agreed within 0.05 eV on a centre and 1 point on a share nine times in ten, but another choice of orbitals often changes a share by 10 to 60% of itself, and typically moves a centre by 0.1 eV, or by 0.3 for an early metal's d and 0.7 for a metal's p."}, "notes": ["Our DFT code projects the states on free atoms' orbitals, made orthogonal by Löwdin's method, and our own script averages over energy, so counts and shares are approximate.", "A shell's centre is the mean energy of the middle 80% of its filled states, over all its element's atoms, and its marks are the means around their 10% and 90% points. Its count includes its share of the bonds, so a formally empty shell has one too.", "Energies are from the Fermi level, and states are counted down to −12 eV, or −17 for Si 3p. A shell may have gaps between its marks, so its centre is a mean and needn't be a level. Weight in a distant band can pull a mark far out, and the centre too.", "Densities of states are of both spins, and are converged to about 5%, except beside narrow peaks and in dips. Those at the Fermi level are averaged over about 0.1 eV, so beside a steep edge they take in its tail.", "The rest of the states lies in shells that aren't named, such as most elements' outer s, or in no orbital, as between the atoms. Most metals' empty p shells aren't projected on, so their neighbours' counts and shares take in part of that weight.", "These states are calculated without spin–orbit coupling, which would split Pt 5d."], "values": {"filled_shells": {"Pd 4d": {"electrons_per_atom": 9.3, "centre_eV": -3.39, "lower_mark_eV": -5.8, "upper_mark_eV": -1.7}, "Pt 5d": {"electrons_per_atom": 9.0, "centre_eV": -4.52, "lower_mark_eV": -6.9, "upper_mark_eV": -2.0}, "Si 3p": {"electrons_per_atom": 2.8, "centre_eV": -5.08, "lower_mark_eV": -7.4, "upper_mark_eV": -1.2}}, "states_at_the_fermi_level_per_eV_per_atom": 0.18, "mean_states_per_eV_per_atom_in_ranges_from_the_fermi_level": {"−1.5 to 0 eV": 0.38, "−0.3 to 0 eV": 0.17, "0 to 0.3 eV": 0.14, "0 to 1.5 eV": 0.29}, "shares_at_the_fermi_level_percent": {"Si 3p": 39, "Pd 4d": 23, "Pt 5d": 17, "the rest": 21}, "states_at_the_fermi_level_per_eV_per_atom_of_its_element": {"Pd 4d": 0.12, "Pt 5d": 0.093, "Si 3p": 0.21}}, "structure": {"cell": {"a": 6.424, "b": 3.751, "c": 7.224}, "sites": [["Pd", "4c", 0.029, 0.25, 0.1544], ["Pt", "4c", 0.1401, 0.25, 0.5747], ["Si", "4c", 0.2576, 0.25, 0.8812]], "relaxed_in": "r²SCAN", "starting_structure": "a guess, made by putting other elements into another crystal's structure, and relaxing or resizing it with learned potentials"}, "ground_state": {"method": "r²SCAN", "program": "our DFT code", "energy_above_hull_meV_per_atom": 0, "magnetic_order": "none"}, "notes_on_the_results": {"notes": ["Within 1.5 eV of the Fermi level the density of states, per eV and atom and averaged over about 0.1 eV, is highest (0.71) at the lower end of that range. Within 1.5 eV of the Fermi level it is lowest (0.096) at +0.30 eV."]}, "run_times": {"this_property": ["Our DFT code, r²SCAN single point with density of states (12 atoms, 300 k-points, 1,620-point k-mesh for the density of states): 35 s on 16 vCPUs (Intel Xeon)."]}}